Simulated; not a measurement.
{"formula": "Ba3YTc2O9", "space_group": "P6_3/mmc", "property": "Bader charges", "method": {"name": "r²SCAN, with Bader's analysis of the density", "program": "our DFT code", "known_error": "In our tests on over 100 crystals, our DFT code's and VASP's mean charges of an element differed by 0.01 e in the median, and by about 0.3 e at most, in perchlorates, where our DFT code's match a calculation with all the electrons."}, "notes": ["Sites are numbered by element in the order of the structure's list, and are given only where an element's atoms differ by 0.05 e or more.", "A Bader charge is not an oxidation state: in a salt it's usually smaller, and in an alloy it also counts how the atoms share the space.", "Our own script averages the atoms' charges, and gives any maximum of the density on a bond between two like atoms of a non-metal or metalloid to those atoms.", "Electrons between the atoms, as in an electride, count as an atom's unless the density has a maximum there.", "The remaining notes are on the crystal's structure and ground state.", "Without a U, r²SCAN can turn an insulating oxide or halide with moments into a metal.", "r²SCAN can give a metal moments that are too large, or that the real one lacks, and can choose the wrong order."], "caution": "The crystal's structure or ground state is in some doubt; see the notes after the results.", "structure": {"cell": {"a": 5.927, "c": 14.401}, "sites": [["Ba", "2b", 0, 0, 0.25], ["Ba", "4f", "1/3", "2/3", 0.0987], ["Y", "2a", 0, 0, 0], ["Tc", "4f", "1/3", "2/3", 0.6639], ["O", "6h", 0.5082, 0.0164, 0.25], ["O", "12k", 0.1759, 0.3518, 0.5895]], "relaxed_in": "r²SCAN", "starting_structure": "a guess, made by putting other elements into another crystal's structure, and relaxing or resizing it with learned potentials"}, "values": {"mean_charges_e": {"Ba": 1.6, "Y": 2.19, "Tc": 2.13, "O": -1.25}, "charges_of_unlike_sites_e": {"O1": -1.21, "O2": -1.27}, "mean_basin_volumes_Å3": {"Ba": 22.8, "Y": 11.8, "Tc": 9.7, "O": 13.3}}, "ground_state": {"method": "r²SCAN", "program": "our DFT code", "energy_above_hull_meV_per_atom": 7, "magnetic_order": "antiferromagnetic"}, "notes_on_the_results": {"notes": ["The remaining notes are on the crystal's structure and ground state.", "The Tc ions lie on a symmetry axis and, by a rough count from the net moment, may have their d level partly filled. Uniform strains that split it led to no clearly lower state, but no run started from a Jahn–Teller distortion that alternates from ion to ion. So r²SCAN could have missed a gap that needs such a distortion, or an order of the orbitals or charges.", "The ground state's Fermi level lies about 0.2 eV below a gap of about 1.0 eV, with 2 holes between them for every 30 atoms."]}, "run_times": {"this_property": ["Our DFT code, r²SCAN single point with Bader charges (30 atoms, 400 k-points, spin-polarised): 2.3 min on 16 vCPUs (Intel Xeon)."]}}